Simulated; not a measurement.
{"material": "amorphous Si₇₃Al₂₇ oxynitride with 20% N", "family": "silicate, aluminate and oxynitride glasses", "design": {"Al": 27, "Mg": 0, "Sr": 0, "La": 0, "Y": 0, "Sc": 0, "Ta": 0, "Ti": 0, "nitrogen": 20}, "nominal_atomic_percent": {"Si": 27.08, "Al": 10.02, "O": 50.32, "N": 12.58}, "method": "One small cell of this glass, which a learned potential quenched from the melt. r²SCAN in the DFT code relaxed the atoms without spin, in a cell whose volume the potential had set, and HSE06 was run on the result. A gap lies between a cell's highest filled and lowest empty levels at Γ, so tail and defect states count. The formation energy is from the elements' crystals and O₂ and N₂ molecules, with no correction. The quench is many orders of magnitude faster than any real melt's, and the glass has no hydrogen or pores, so a deposited film may be denser or lighter. This composition may crystallise, unmix or lose nitrogen when it is really melted.", "check_against_measurements": "None of these values has been checked against measurements.", "atoms_in_the_cell": {"Al": 8, "N": 10, "O": 39, "Si": 21}, "shows_crystalline_order": false, "formation_energy_ev_per_atom": -2.48, "r2scan_gap_ev": 3.449, "hse06_gap_ev": 4.51, "relaxation": {"converged": true, "steps": 6, "energy_change_ev": -0.095, "largest_force_left_ev_per_angstrom": 0.048}, "structure_from_the_learned_potential": {"cubic_cell_side_angstrom": 10.076, "positions_angstrom": {"Al": [[1.87, 0.053, 2.558], [8.537, 6.835, 4.031], [6.07, 8.272, 9.544], [4.977, 2.386, 7.041], [2.877, 4.238, 0.401], [5.609, 4.564, 2.283], [6.597, 0.469, 7.076], [2.458, 4.432, 7.528]], "N": [[6.766, 8.835, 6.272], [1.968, 5.376, 1.74], [1.518, 7.596, 6.051], [2.073, 8.347, 1.598], [0.117, 0.966, 2.518], [9.504, 2.705, 0.2], [7.399, 6.847, 2.506], [5.998, 4.127, 4.07], [6.598, 2.134, 8.296], [2.676, 6.976, 3.958]], "O": [[0.178, 6.061, 3.756], [8.627, 3.159, 6.762], [2.283, 9.438, 7.636], [7.956, 4.457, 9.009], [5.497, 8.327, 3.799], [6.052, 1.812, 5.653], [4.273, 3.547, 1.515], [6.319, 4.281, 6.814], [2.249, 9.723, 4.23], [8.928, 8.395, 4.696], [4.642, 8.246, 8.5], [0.2, 1.909, 5.144], [4.654, 6.317, 2.159], [1.053, 7.743, 9.064], [8.439, 0.583, 6.458], [7.87, 0.897, 0.747], [0.343, 10.033, 0.16], [5.268, 1.313, 0.44], [8.024, 2.176, 3.834], [3.518, 3.166, 7.008], [3.129, 1.123, 2.045], [7.893, 5.774, 5.228], [4.056, 8.607, 5.91], [7.36, 7.055, 9.826], [7.006, 3.961, 1.319], [9.564, 7.796, 1.127], [9.217, 5.294, 1.206], [0.078, 3.603, 3.044], [5.522, 1.761, 3.014], [4.707, 0.57, 7.35], [5.425, 6.422, 5.596], [3.253, 5.062, 9.004], [9.532, 8.609, 7.287], [0.825, 4.155, 8.213], [5.643, 8.549, 1.139], [2.05, 2.731, 10.018], [1.858, 4.949, 5.869], [6.76, 9.784, 8.86], [0.373, 1.645, 7.918]], "Si": [[9.659, 2.135, 3.636], [6.424, 5.139, 5.383], [0.445, 5.016, 2.395], [3.886, 9.258, 7.536], [1.515, 6.213, 5.014], [5.603, 8.014, 5.392], [0.725, 2.818, 9.08], [8.464, 8.976, 6.109], [4.488, 1.865, 1.757], [2.739, 6.862, 2.251], [6.44, 2.456, 4.162], [2.612, 8.378, 4.954], [0.814, 8.464, 0.438], [8.353, 3.962, 0.438], [8.274, 6.87, 1.043], [7.431, 3.545, 7.781], [5.82, 7.575, 2.384], [1.043, 8.313, 7.535], [9.55, 1.847, 6.585], [9.507, 1.098, 0.949], [6.658, 1.109, 9.734]]}}, "structure_relaxed_by_dft": {"cubic_cell_side_angstrom": 10.076, "positions_angstrom": {"Al": [[1.872, 0.06, 2.564], [8.554, 6.856, 4.032], [6.027, 8.252, 9.545], [4.966, 2.393, 7.046], [2.871, 4.229, 0.401], [5.598, 4.553, 2.294], [6.603, 0.464, 7.081], [2.474, 4.452, 7.562]], "N": [[6.778, 8.837, 6.26], [1.946, 5.375, 1.74], [1.51, 7.592, 6.041], [2.065, 8.348, 1.608], [0.119, 0.961, 2.514], [9.492, 2.692, 0.194], [7.428, 6.881, 2.504], [6.015, 4.133, 4.082], [6.62, 2.119, 8.283], [2.686, 6.978, 3.965]], "O": [[0.175, 6.048, 3.758], [8.639, 3.164, 6.756], [2.274, 9.462, 7.588], [7.95, 4.453, 9.005], [5.523, 8.296, 3.805], [6.051, 1.815, 5.654], [4.261, 3.539, 1.533], [6.329, 4.287, 6.82], [2.251, 9.729, 4.234], [8.962, 8.414, 4.687], [4.595, 8.25, 8.503], [0.214, 1.914, 5.136], [4.688, 6.285, 2.173], [1.096, 7.743, 9.042], [8.446, 0.593, 6.443], [7.865, 0.868, 0.754], [0.347, 10.025, 0.161], [5.269, 1.333, 0.433], [8.022, 2.165, 3.845], [3.521, 3.182, 7.042], [3.149, 1.103, 2.041], [7.878, 5.833, 5.238], [4.054, 8.605, 5.905], [7.335, 7.055, 9.829], [7.0, 3.952, 1.316], [9.577, 7.781, 1.09], [9.199, 5.291, 1.192], [0.039, 3.595, 3.024], [5.548, 1.761, 3.005], [4.705, 0.577, 7.349], [5.406, 6.413, 5.614], [3.249, 5.082, 9.038], [9.543, 8.636, 7.288], [0.831, 4.175, 8.228], [5.592, 8.518, 1.143], [2.038, 2.73, 10.023], [1.861, 4.942, 5.876], [6.732, 9.772, 8.872], [0.397, 1.658, 7.907]], "Si": [[9.648, 2.119, 3.638], [6.426, 5.15, 5.393], [0.433, 5.011, 2.403], [3.878, 9.278, 7.529], [1.537, 6.202, 5.02], [5.598, 8.002, 5.403], [0.729, 2.836, 9.079], [8.479, 8.992, 6.094], [4.498, 1.862, 1.765], [2.691, 6.859, 2.258], [6.439, 2.46, 4.169], [2.601, 8.382, 4.954], [0.828, 8.458, 0.412], [8.343, 3.949, 0.428], [8.275, 6.862, 1.027], [7.443, 3.543, 7.772], [5.832, 7.557, 2.385], [1.047, 8.325, 7.521], [9.569, 1.86, 6.583], [9.498, 1.085, 0.952], [6.661, 1.096, 9.738]]}}, "run_times": ["a learned potential's quench at 7 K/ps in LAMMPS, 4 melts to a run, 4 runs (399 atoms): 3,354 to 4,564 s each on 4 vCPUs (AMD EPYC, Intel Xeon).", "a learned potential's quench of 6 small cells in LAMMPS (81 atoms): 190 s on 4 vCPUs (Intel Xeon).", "r²SCAN relaxation, 6 runs (78 to 81 atoms): 18 to 36 s each on 16 vCPUs (AMD EPYC, Intel Xeon).", "r²SCAN single point, 6 runs (78 to 81 atoms): 6 to 14 s each on 16 vCPUs (AMD EPYC, Intel Xeon).", "HSE06 single point, 6 runs (78 to 81 atoms): 15 to 30 s each on 16 vCPUs (AMD EPYC, Intel Xeon)."]}